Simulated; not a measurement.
{"subject": "a clean grain boundary", "material": "TiB2 (AlB2 type)", "boundary": "(11-21)[1-100] symmetric tilt boundary", "method": "Plane-wave PAW DFT in our DFT code, at 0 K, without vibrations or spin–orbit coupling. The cell is a periodic bicrystal of 54 atoms, with two equivalent boundaries about 13 Å apart. r²SCAN relaxed its atoms (to 0.01 eV/Å, from a shaken start in place of the program's test for saddles) and its third vector, with the other two held at r²SCAN's bulk lattice. The boundary's energy is the bicrystal's excess over the perfect crystal, on the same k-points in the plane. The work of separation is the energy to part one boundary into two faces in 2 times its repeat, so it has no plastic work and no larger reconstruction. The faces are as the cut leaves them, and may keep part of the boundary. They may also be rough, or rebuild within that repeat as they relax. r²SCAN relaxed the faces on a coarser mesh, and their energy is on one as fine as the bicrystal's. The values in PBEsol and RPBE are single points on r²SCAN's structures, scaled evenly to each method's own bulk volume. The bicrystal's mesh has 168 k-points, a Gaussian smearing of 0.15 eV is extrapolated to none, and the smooth cutoff's middle is 450 eV in r²SCAN, 450 eV in PBEsol and 450 eV in RPBE. The search for lower electronic states was on for these energies.", "search": "Potentials only proposed the structures. 1,701 trials, many with annealing, varied the grains' slide and the boundary's number of atoms, in repeats of up to 2 coincidence cells, at the crystal's own composition. Most ran on the learned potential NEP89, and the learned potential PET-MAD ranked the best. The first two searches, which were independent, ended on the same energy. r²SCAN relaxed 2 candidates, and this is the lowest that ended soundly, or the simplest within 0.003 J/m² plus 0.7% of it. The cut is the weakest that the potential found in 498 trials, in the boundary's own repeat and a larger one. It tried flat and wavy cuts, and others from annealing which side each atom goes to, on a fitted count of broken bonds.", "lab_check": "Our energies of conducting compounds' boundaries have no lab check, as we found no usable measurement.", "our_tests": "These are of samples from all our crystals. Of 62 boundaries searched again, about three times as long and from other seeds, 4 fell by 3 to 5% in energy and no other by over 1%. In 30, grains 1.7 times as thick changed the energy by 1.3% on average (at most 6.5%), and the excess volume by 0.03 Å (10% of its mean). Relaxing 13 again, with no symmetry and the program's own tolerances and test for saddles, left 12 within 0.5%, while one grain of the other transformed. On six, VASP's r²SCAN was within 3% of our DFT code's in the work of separation, and in the energy within 4%, or 0.003 J/m² for a twin of 0.02.", "doubts": ["Its work of separation is an upper bound, as a larger repeat or a further search may find a weaker cut."], "geometry": {"relation": "The upper grain is the lower one turned by 180° about the boundary's normal.", "disorientation_deg": 50, "lower_grain's_directions": {"x": "[1-100]", "y": "[11-2-6]"}, "r²SCAN_lattice_constants_A": [3.025, 3.025, 3.222], "in_series": ["symmetric tilt about [1-100], at 130° (the tilt angle, which is 0° on (0001))", "twins by 180° about the boundary's normal"]}, "boundary_energy_J_m2": {"r²SCAN": 2.752, "PBEsol": 2.759, "RPBE": 2.509}, "work_of_separation_J_m2": {"r²SCAN": 5.14, "PBEsol": 5.69, "RPBE": 4.59}, "agreement": "The methods agree on the sign of the boundary's energy, and span 9% of r²SCAN's value. The methods agree on the sign of the work of separation, and span 21% of r²SCAN's value.", "r²SCAN_plain_faces": {"about": "r²SCAN relaxed the perfect crystal's slab, 14 Å thick or more and in its smallest repeat, at the flat cut on this plane that the potential found weakest. Where the grains' planes differ, it's the mean of their two slabs. The work to those faces is the work of that cleaving less the boundary's energy.", "work_of_cleaving_the_perfect_crystal_J_m2": 8.1, "work_of_separation_to_those_faces_J_m2": 5.34}, "r²SCAN_form": {"about": "A bond joins unlike atoms within 2.97 Å, so any between like atoms go uncounted. An atom is disturbed if its nearest shells, of twelve or more atoms, lie, as a root mean square, over a tenth of the shortest bond from their places in either grain. A hole's radius is the distance from its middle to the nearest nucleus. Counts are for one boundary.", "excess_volume_A3_per_A2": 0.18, "repeat_in_coincidence_cells": 1, "repeat's_area_A2": 18.6, "the_boundary's_plane_is": "no mirror or glide plane", "disturbed_atoms_per_nm2": 59.0, "net_bonds_missing_per_nm2": 10.7, "bonds_cut_in_separation_per_nm2": 42.9, "shortest_distances_A": {"bicrystal": {"B–B": 1.7, "B–Ti": 2.29, "Ti–Ti": 2.97}, "bulk": {"B–B": 1.75, "B–Ti": 2.38, "Ti–Ti": 3.02}}, "roomiest_hole's_radius_A": {"bicrystal": 1.83, "bulk": 1.63}}, "r²SCAN_sites": {"about": "The 7 most disturbed of the boundary's unlike sites, and then the bulk's.", "columns": ["element", "height_over_the_boundary_A", "in_each_repeat", "bonds", "shortest_bond_A", "mean_bond_A", "voronoi_volume_A3", "bader_charge_e"], "rows": [["Ti", 0.3, 1, 12, 2.29, 2.43, 11.1, 1.53], ["B", -0.5, 2, 5, 2.3, 2.36, 8.0, -0.83], ["Ti", -1.17, 1, 12, 2.32, 2.46, 11.0, 1.48], ["B", 1.16, 2, 6, 2.29, 2.5, 7.8, -0.76], ["B", -1.83, 2, 6, 2.35, 2.39, 7.5, -0.68], ["Ti", 1.83, 1, 10, 2.34, 2.36, 11.2, 1.47], ["B", 2.47, 2, 6, 2.35, 2.38, 7.6, -0.72], ["Ti", "bulk", null, 12, 2.38, 2.38, 10.3, 1.54], ["B", "bulk", null, 6, 2.38, 2.38, 7.6, -0.77]]}, "r²SCAN_structure": {"about": "The relaxed bicrystal, in Cartesian Å. One boundary lies at z = 12.50, and the other at about 0.", "cell": [[2.62, -3.559, 0.0], [2.62, 3.559, 0.0], [0.0, 0.0, 25.004]], "atoms": ["Ti 1.31 0.60 0.30", "B 4.78 -0.57 1.16", "B 3.08 -0.57 1.16", "Ti 3.93 1.52 1.83", "B 0.45 0.05 2.47", "B 2.17 0.05 2.47", "Ti 3.93 -1.40 3.14", "B 3.06 0.69 3.84", "B 2.18 -2.87 3.84", "Ti 1.31 -0.77 4.52", "B 2.18 1.33 5.21", "B 3.06 -2.23 5.21", "Ti 3.93 -0.12 5.89", "B 3.06 1.98 6.57", "B 2.18 -1.58 6.57", "Ti 1.31 0.52 7.26", "B 3.06 -0.94 7.94", "B 2.18 2.62 7.94", "Ti 3.93 1.16 8.62", "B 0.44 -0.30 9.31", "B 2.18 -0.30 9.31", "Ti 3.93 -1.76 10.03", "B 4.79 0.35 10.67", "B 3.07 0.35 10.67", "Ti 1.31 -1.06 11.33", "B 2.25 1.01 12.01", "B 2.99 -2.55 12.01", "Ti 3.93 -0.60 12.80", "B 0.46 0.57 13.66", "B 2.16 0.57 13.66", "Ti 1.31 -1.52 14.33", "B 4.79 -0.05 14.97", "B 3.07 -0.05 14.97", "Ti 1.31 1.40 15.64", "B 2.18 -0.69 16.34", "B 3.06 2.87 16.34", "Ti 3.93 0.77 17.02", "B 3.06 -1.33 17.71", "B 2.18 2.23 17.71", "Ti 1.31 0.12 18.40", "B 2.18 -1.98 19.08", "B 3.06 1.58 19.08", "Ti 3.93 -0.52 19.76", "B 2.18 0.94 20.45", "B 3.06 -2.62 20.45", "Ti 1.31 -1.16 21.13", "B 4.80 0.30 21.81", "B 3.06 0.30 21.81", "Ti 1.31 1.76 22.53", "B 0.45 -0.35 23.17", "B 2.17 -0.35 23.17", "Ti 3.93 1.06 23.83", "B 2.99 -1.01 24.51", "B 2.25 2.55 24.51"]}, "run_times": ["search for the boundary's low forms, on the learned potential NEP89 (in LAMMPS) and the learned potential PET-MAD, 2 runs: 688 to 897 s each on 16 vCPUs (AMD EPYC, Intel Xeon).", "r²SCAN relaxation of the bulk, in our DFT code (3 atoms): 21 s on 16 vCPUs (AMD EPYC).", "r²SCAN relaxation of one form of the boundary, with single points of it and of the perfect crystal, in our DFT code, 2 runs (54 atoms): 99 to 215 s each on 16 vCPUs (AMD EPYC, Intel Xeon).", "r²SCAN single points of the bicrystal and the perfect crystal, in our DFT code (54 atoms): 244 s on 16 vCPUs (Intel Xeon 6975P-C).", "search for the weakest cut, on the learned potential PET-MAD, 2 runs (54 to 108 atoms): 58 to 142 s each on 16 vCPUs (AMD EPYC).", "r²SCAN relaxation and single point of the cleaved cell, in our DFT code, 3 runs (33 to 54 atoms): 127 to 325 s each on 16 vCPUs (AMD EPYC, AMD EPYC 9755, Intel Xeon).", "search for the weakest cut, by annealing on broken bonds and then on the learned potential PET-MAD, 2 runs (54 to 108 atoms): 72 to 179 s each on 16 vCPUs (AMD EPYC, Intel Xeon).", "r²SCAN relaxation and single point of the cleaved cell, in our DFT code (108 atoms): 40 s on one H100.", "PBEsol relaxation of the bulk, in our DFT code (3 atoms): 17 s on 16 vCPUs (AMD EPYC).", "PBEsol single points of the bicrystal and the perfect crystal, in our DFT code (54 atoms): 83 s on 16 vCPUs (AMD EPYC).", "PBEsol single point of the cleaved cell, in our DFT code (108 atoms): 20 s on one H100.", "RPBE relaxation of the bulk, in our DFT code (3 atoms): 17 s on 16 vCPUs (AMD EPYC).", "RPBE single points of the bicrystal and the perfect crystal, in our DFT code (54 atoms): 114 s on 16 vCPUs (AMD EPYC 9755).", "RPBE single point of the cleaved cell, in our DFT code (108 atoms): 27 s on one H100.", "search for the perfect crystal's weakest flat cut, on the learned potential PET-MAD (33 atoms): 31 s on 8 vCPUs (AMD EPYC)."]}